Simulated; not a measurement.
{"series": "The 180° wall on (010), with the tetragonal pattern reversed and the polar layers in register, which is locally Pbca, moving so that the threefold oxygens pass through the cations' plane, into the next tetrahedron along c, in HfO₂, with Zr in place of Hf, neutral, at (0, 0, 0) of the non-polar parent's cell", "what_changes": "the biaxial strain", "about": "These values are gathered from the members' own records, and the series may have further members that aren't given here. A pair of members is compared in the methods that have both. The methods disagree on it if two put it in opposite orders, each by more than any stated margin, and it's otherwise too close to tell if one is within that margin. Signs are counted likewise. A percentage is null where the mean size is within the margin. Agreement between methods doesn't show that they're right.", "quantities": [{"quantity": "the defect's binding energy to the wall, in eV", "methods_and_checks": ["Plane-wave PAW DFT at 0 K in the DFT code. The structures are r²SCAN+rVV10's, and the other methods are single points on those, scaled to their own lattices. No measured binding energy was found. In cells of 1.5 to 2.25 times the area, those of 54 cases in wurtzites changed on average by 7% of their mean size (one more took another form), three in PbTiO₃ by 27% and nine in HfO₂ by 23%."], "members": [{"member": "−2%"}, {"member": "0%", "PBEsol": 0.0, "HSE06": 0.0}, {"member": "+1%", "HSE06": 0.0}]}, {"quantity": "the barrier of the step through the defect, as the mean of its two directions, less the clean wall's, in eV", "methods_and_checks": ["Plane-wave PAW DFT at 0 K in the DFT code. The structures are r²SCAN+rVV10's, and the other methods are single points on those, scaled to their own lattices. These barriers are for a periodic cell, and none has been checked against a measurement. In AlN eight defects' effects on one changed by 100% of their mean size, on average, in a cell of twice the area."], "members": [{"member": "−2%", "r²SCAN+rVV10": 0.004, "r²SCAN": 0.006, "PBEsol": 0.003, "LDA": 0.003}, {"member": "0%", "r²SCAN+rVV10": 0.003, "r²SCAN": 0.005, "PBEsol": 0.003, "LDA": 0.003}, {"member": "+1%", "r²SCAN+rVV10": 0.003, "r²SCAN": 0.004, "LDA": 0.003}]}, {"quantity": "the highest climb to pass the defect, in the harder direction, less the clean wall's barrier, in eV", "methods_and_checks": ["Plane-wave PAW DFT at 0 K in the DFT code. The structures are r²SCAN+rVV10's, and the other methods are single points on those, scaled to their own lattices. These barriers are for a periodic cell, and none has been checked against a measurement. In AlN eight defects' effects on one changed by 100% of their mean size, on average, in a cell of twice the area."], "members": [{"member": "−2%", "r²SCAN+rVV10": 0.011, "r²SCAN": 0.011, "PBEsol": 0.009, "LDA": 0.011, "HSE06": 0.007}, {"member": "0%", "r²SCAN+rVV10": 0.009, "r²SCAN": 0.008, "PBEsol": 0.007, "LDA": 0.009, "HSE06": 0.005}, {"member": "+1%", "r²SCAN+rVV10": 0.008, "r²SCAN": 0.007, "PBEsol": 0.007, "LDA": 0.008, "HSE06": 0.005}], "agreement": {"margin": 0.02, "all methods": {"on_each_member's_sign": {"agree": 0, "disagree": 0, "too_close_to_tell": 3}, "on_each_pair's_order": {"agree": 0, "disagree": 0, "too_close_to_tell": 3}}, "r²SCAN against r²SCAN+rVV10": {"on_each_member's_sign": {"agree": 0, "disagree": 0, "too_close_to_tell": 3}, "on_each_pair's_order": {"agree": 0, "disagree": 0, "too_close_to_tell": 3}, "mean_difference": -0.000667, "mean_absolute_difference_as_percent_of_the_mean_size": null, "mean_absolute_difference_in_changes_between_members_as_percent_of_their_mean_size": null}, "PBEsol against r²SCAN+rVV10": {"on_each_member's_sign": {"agree": 0, "disagree": 0, "too_close_to_tell": 3}, "on_each_pair's_order": {"agree": 0, "disagree": 0, "too_close_to_tell": 3}, "mean_difference": -0.00167, "mean_absolute_difference_as_percent_of_the_mean_size": null, "mean_absolute_difference_in_changes_between_members_as_percent_of_their_mean_size": null}, "LDA against r²SCAN+rVV10": {"on_each_member's_sign": {"agree": 0, "disagree": 0, "too_close_to_tell": 3}, "on_each_pair's_order": {"agree": 0, "disagree": 0, "too_close_to_tell": 3}, "mean_difference": 0.0, "mean_absolute_difference_as_percent_of_the_mean_size": null, "mean_absolute_difference_in_changes_between_members_as_percent_of_their_mean_size": null}, "HSE06 against r²SCAN+rVV10": {"on_each_member's_sign": {"agree": 0, "disagree": 0, "too_close_to_tell": 3}, "on_each_pair's_order": {"agree": 0, "disagree": 0, "too_close_to_tell": 3}, "mean_difference": -0.00367, "mean_absolute_difference_as_percent_of_the_mean_size": null, "mean_absolute_difference_in_changes_between_members_as_percent_of_their_mean_size": null}}}]}